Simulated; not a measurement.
{"material": "P4/nmm Bi₂OS₂(001) on P-6m2 GaSe(0001)", "family": "junctions of semiconductors and insulators", "design": {"substrate": "GaSe", "film": "Bi2OS2", "fit": 1}, "method": "One abrupt interface between two stoichiometric slabs in vacuum, at 0 K, with the film strained to the substrate. Indices are on the axes of each space group's standard setting. Each crystal was relaxed beforehand in r²SCAN+rVV10 in VASP. The learned potential PET-MAD ranked its faces and endings, and with D3 chose the arrangement, and but for magnetic metals and some other magnets set the film's thinning and inner displacements and each slab's far face, which DFT holds as they are. r²SCAN+rVV10 in our DFT code (PAW, 480 eV, dipole correction) relaxed up to 6 Å on each side of the interface, and the same atoms of each slab alone, for up to three pairs of endings. The values are those of the pair with the highest work of separation less the cost of its two cuts, which is the potential's less what the bare slabs gain in DFT. Band edges are those of the unstrained bulk crystals in HSE06, plus any spin–orbit shift, lined up by the atoms' potentials in each slab's middle, and followed to the interface along any field there. The spin–orbit shifts of Bi₂OS₂ are HSE06's own, on that build. They're how far the whole zone's edges move, against the mean potential, when the coupling is turned on. The spin–orbit shifts of GaSe are from r²SCAN in VASP.", "check_against_measurements": {"summary": "The valence offsets were compared with published measurements on 103 pairs, whatever face was measured, and the conduction offsets on 40, many of them derived from measured gaps. They were 0.91 and 0.93 eV off (root mean square). Half of the valence offsets were within 0.38 eV, but 19 missed by over 1 eV, and the worst by 3.9 eV. Sorted afterwards, those with a face that is said to be made neutral by a partly filled plane, or with a warning of a field, did no better than predicting no change, and those with a gap of over 6 eV were about 1.2 eV off. The work and the dipole are unchecked. About a fifth of the library was added after this comparison: most of its magnets, ordered alloys and semimetals, every crystal of over 24 atoms, and those with Pr, Nd or a noble gas.", "properties": {"valence offset": {"bar": "missed, with a mean error in a change of 0.92 eV, against a bar of 0.35 and 1.76 for predicting no change", "least_change_taken_as_resolved": "0.95 eV"}, "conduction offset": {"bar": "missed, with a mean error in a change of 0.70 eV, against a bar of 0.35 and 1.42 for predicting no change", "least_change_taken_as_resolved": "0.95 eV"}}}, "warnings": ["Nothing tests how far the two crystals would react in time, or whether this interface could be grown. Other faces, endings or oxygen contents can give very different values."], "caution": "Some of these results are doubtful; see the notes after them.", "substrate": {"formula": "GaSe", "space_group": "P-6m2", "lattice_lengths_A": [3.76, 3.76, 16.028], "face": "(0001)", "cells_in_the_ending": 1, "outer_planes_before_relaxing": "Se, Ga at 1.2 Å", "on_the_relaxed_bare_face": "each element's outermost atom lies at a depth of 0.0 Å for Se and 1.2 Å for Ga", "hse06_gap_eV": 1.78, "r2scan_rvv10_gap_without_spin_orbit_coupling_eV": 1.39, "spin_orbit_coupling_included": true, "bare_ionisation_energy_eV": 5.45, "bare_electron_affinity_eV": 3.66}, "film": {"formula": "Bi2OS2", "space_group": "P4/nmm", "lattice_lengths_A": [3.951, 3.951, 13.92], "face": "(001)", "cells_in_the_ending": 1, "outer_planes_before_relaxing": "S, Bi at 0.4 Å, S at 2.9 Å", "on_the_relaxed_bare_face": "each element's outermost atom lies at a depth of 0.0 Å for S, 0.5 Å for Bi and 5.7 Å for O", "note": "The lattice lengths are the unstrained crystal's, and the bare levels the strained film's.", "hse06_gap_eV": 0.66, "r2scan_rvv10_gap_without_spin_orbit_coupling_eV": 1.16, "spin_orbit_coupling_included": true, "bare_ionisation_energy_eV": 5.47, "bare_electron_affinity_eV": 4.8}, "fit": "5 cells of Bi₂OS₂(001) on 6 of GaSe(0001), with [100] along [11-20], in 73.5 Å² and 196 atoms; the film is strained by −1.1% and −4.8% in the plane and +2.9% along its normal", "values": {"valence_offset_eV": 0.05, "conduction_offset_eV": -1.07, "work_of_separation_J_per_m2": 0.26, "shortest_distance_across_A": 3.63, "interface_dipole_eV": 0.07, "alignment": "between types I and II, as the two valence edges are nearly level"}, "standard_errors": {"valence_offset_eV": 0.01, "conduction_offset_eV": 0.01}, "definitions": {"valence_offset_eV": "The film's valence edge less the substrate's.", "conduction_offset_eV": "The film's conduction edge less the substrate's.", "work_of_separation_J_per_m2": "The energy to part the interface into two relaxed slabs, with the film still strained.", "shortest_distance_across_A": "The shortest distance between an atom of the substrate and one of the film.", "interface_dipole_eV": "How far joining raises the film's levels against the substrate's, from where a common vacuum level puts them.", "standard_errors": "Rough allowances for tied endings, a field in a slab, charge in r²SCAN's bands or a semimetal's gap on the k-mesh. They aren't statistical, and leave out the method's own error."}, "search": ["the learned potential PET-MAD, with D3's dispersion, relaxed 32 placings of 2 pairs of endings, and has a work of separation of 0.27 J/m² for this one", "GaSe ends, before relaxing and in one cell of its face, in Se, Ga at 1.2 Å", "Bi₂OS₂ ends, before relaxing and in one cell of its face, in S, Bi at 0.4 Å, S at 2.9 Å"], "other_endings": ["in the same DFT with GaSe ending in another arrangement of the same planes, which ranks 0.00 J/m² behind: valence offset +0.03 eV, conduction offset −1.09 eV, dipole +0.07 eV and work of separation 0.26 J/m², with a bare ionisation energy of 5.43 eV for GaSe and S–Se nearest across (its joined cell's furthest atom, of S, moved 0.15 Å)", "another pair of endings ties with the first, in this ranking or in the potential's alone, so its values could have come first"], "bonding": "shortest distance across 3.63 Å (S–Se, the film's atom first); contacts within 1.17 times their covalent radii and 0.7 Å of both atoms' shortest: none", "structure": {"cell_A": [[3.76, 0.0, 0.0], [0.0, 19.536, 0.0], [0.0, 0.0, 71.68]], "symbols": "Se Ga Ga Se Se Ga Ga Se Se Ga Ga Se Se Ga Ga Se Se Ga Ga Se Se Ga Ga Se Se Ga Ga Se Se Ga Ga Se Se Ga Ga Se Se Ga Ga Se Se Ga Ga Se Se Ga Ga Se Se Ga Ga Se Se Ga Ga Se Se Ga Ga Se Se Ga Ga Se Se Ga Ga Se Se Ga Ga Se Se Ga Ga Se Se Ga Ga Se Se Ga Ga Se Se Ga Ga Se Se Ga Ga Se Se Ga Ga Se S Bi S Bi O O Bi S Bi S S Bi S Bi O O Bi S Bi S S Bi S Bi O O Bi S Bi S S Bi S Bi O O Bi S Bi S S Bi S Bi O O Bi S Bi S S Bi S Bi O O Bi S Bi S S Bi S Bi O O Bi S Bi S S Bi S Bi O O Bi S Bi S S Bi S Bi O O Bi S Bi S S Bi S Bi O O Bi S Bi S", "substrate_atoms": 96, "positions_from_the_learned_potential_A": [[1.88, 1.09, 6.88], [3.76, 0.0, 8.04], [0.0, 19.54, 10.48], [1.88, 1.09, 11.64], [0.0, 0.0, 14.91], [0.0, 2.17, 16.07], [0.0, 2.17, 18.5], [0.0, 0.0, 19.65], [1.88, 1.09, 22.92], [0.0, 0.0, 24.08], [0.0, 0.0, 26.51], [1.88, 1.09, 27.67], [0.0, 0.0, 30.94], [3.76, 2.17, 32.08], [3.76, 2.15, 34.51], [0.02, 19.53, 35.67], [3.76, 4.34, 6.88], [1.88, 3.26, 8.04], [1.88, 3.26, 10.48], [0.0, 4.34, 11.64], [1.88, 3.26, 14.91], [1.88, 5.43, 16.07], [1.88, 5.43, 18.5], [1.88, 3.26, 19.65], [0.0, 4.34, 22.92], [1.88, 3.26, 24.08], [1.88, 3.26, 26.51], [0.0, 4.34, 27.67], [1.88, 3.26, 30.94], [1.88, 5.43, 32.1], [1.89, 5.41, 34.55], [1.87, 3.23, 35.68], [1.88, 7.6, 6.88], [3.76, 6.51, 8.04], [0.0, 6.51, 10.48], [1.88, 7.6, 11.64], [0.0, 6.51, 14.91], [0.0, 8.68, 16.07], [0.0, 8.68, 18.5], [0.0, 6.51, 19.65], [1.88, 7.6, 22.92], [0.0, 6.51, 24.08], [0.0, 6.51, 26.51], [1.88, 7.6, 27.67], [0.0, 6.51, 30.94], [3.76, 8.68, 32.1], [3.76, 8.68, 34.55], [0.01, 6.49, 35.72], [3.76, 10.86, 6.88], [1.88, 9.77, 8.04], [1.88, 9.77, 10.48], [0.0, 10.85, 11.64], [1.88, 9.77, 14.91], [1.88, 11.94, 16.07], [1.88, 11.94, 18.5], [1.88, 9.77, 19.65], [0.0, 10.85, 22.92], [1.88, 9.77, 24.08], [1.88, 9.77, 26.51], [0.0, 10.85, 27.67], [1.88, 9.77, 30.94], [1.88, 11.94, 32.1], [1.89, 11.95, 34.55], [1.87, 9.78, 35.71], [1.88, 14.11, 6.88], [3.76, 13.03, 8.04], [0.0, 13.02, 10.48], [1.88, 14.11, 11.64], [0.0, 13.02, 14.91], [0.0, 15.2, 16.07], [0.0, 15.2, 18.5], [0.0, 13.02, 19.65], [1.88, 14.11, 22.92], [0.0, 13.02, 24.08], [0.0, 13.02, 26.51], [1.88, 14.11, 27.67], [0.0, 13.02, 30.94], [3.76, 15.2, 32.09], [3.76, 15.21, 34.52], [0.01, 13.05, 35.71], [3.76, 17.37, 6.88], [1.88, 16.28, 8.04], [1.88, 16.28, 10.48], [0.0, 17.37, 11.64], [1.88, 16.28, 14.91], [1.88, 18.45, 16.07], [1.88, 18.45, 18.5], [1.88, 16.28, 19.65], [0.0, 17.37, 22.92], [1.88, 16.28, 24.08], [1.88, 16.28, 26.51], [0.0, 17.37, 27.67], [1.88, 16.28, 30.94], [1.88, 18.45, 32.08], [1.89, 18.45, 34.51], [1.87, 16.3, 35.67], [0.54, 2.14, 64.8], [2.41, 4.09, 64.3], [2.41, 4.08, 61.79], [0.53, 2.13, 60.39], [0.53, 4.09, 59.12], [2.41, 2.13, 59.07], [2.41, 4.09, 57.8], [0.53, 2.13, 56.39], [0.53, 2.13, 53.87], [2.42, 4.08, 53.37], [0.54, 2.13, 50.49], [2.42, 4.09, 49.99], [2.41, 4.09, 47.48], [0.53, 2.13, 46.06], [0.53, 4.09, 44.79], [2.41, 2.13, 44.74], [2.41, 4.09, 43.47], [0.53, 2.13, 42.08], [0.53, 2.14, 39.58], [2.42, 4.1, 39.17], [0.54, 17.77, 64.8], [2.41, 0.19, 64.3], [2.41, 0.17, 61.79], [0.53, 17.76, 60.39], [0.53, 0.18, 59.12], [2.41, 17.76, 59.07], [2.41, 0.18, 57.8], [0.53, 17.76, 56.39], [0.53, 17.76, 53.87], [2.42, 0.17, 53.37], [0.54, 17.76, 50.49], [2.42, 0.18, 49.99], [2.41, 0.18, 47.48], [0.53, 17.76, 46.06], [0.53, 0.18, 44.79], [2.41, 17.76, 44.74], [2.41, 0.18, 43.47], [0.53, 17.77, 42.08], [0.53, 17.76, 39.58], [2.41, 0.18, 39.12], [0.54, 13.86, 64.8], [2.41, 15.82, 64.3], [2.41, 15.8, 61.79], [0.53, 13.85, 60.39], [0.53, 15.81, 59.12], [2.41, 13.86, 59.07], [2.41, 15.81, 57.8], [0.53, 13.85, 56.39], [0.53, 13.85, 53.87], [2.42, 15.8, 53.37], [0.54, 13.85, 50.49], [2.42, 15.81, 49.99], [2.41, 15.81, 47.48], [0.53, 13.85, 46.06], [0.53, 15.81, 44.79], [2.41, 13.86, 44.74], [2.41, 15.81, 43.47], [0.53, 13.84, 42.09], [0.53, 13.84, 39.59], [2.43, 15.8, 39.21], [0.54, 9.95, 64.8], [2.41, 11.91, 64.3], [2.41, 11.9, 61.79], [0.53, 9.95, 60.39], [0.53, 11.9, 59.12], [2.41, 9.95, 59.07], [2.41, 11.9, 57.8], [0.53, 9.95, 56.39], [0.53, 9.94, 53.87], [2.42, 11.9, 53.37], [0.54, 9.94, 50.49], [2.42, 11.9, 49.99], [2.41, 11.9, 47.48], [0.53, 9.95, 46.06], [0.53, 11.9, 44.79], [2.41, 9.95, 44.74], [2.41, 11.9, 43.47], [0.53, 9.95, 42.07], [0.54, 9.95, 39.56], [2.41, 11.89, 39.08], [0.54, 6.05, 64.8], [2.41, 8.0, 64.3], [2.41, 7.99, 61.79], [0.53, 6.04, 60.39], [0.53, 7.99, 59.12], [2.41, 6.04, 59.07], [2.41, 7.99, 57.8], [0.53, 6.04, 56.39], [0.53, 6.04, 53.87], [2.42, 7.99, 53.37], [0.54, 6.04, 50.49], [2.42, 7.99, 49.99], [2.41, 7.99, 47.48], [0.53, 6.04, 46.06], [0.53, 7.99, 44.79], [2.41, 6.04, 44.74], [2.41, 7.99, 43.47], [0.53, 6.05, 42.09], [0.53, 6.06, 39.59], [2.42, 7.99, 39.06]], "relaxed_positions_A": [[1.88, 1.09, 6.88], [3.76, 0.0, 8.04], [0.0, 19.54, 10.48], [1.88, 1.09, 11.64], [0.0, 0.0, 14.91], [0.0, 2.17, 16.07], [0.0, 2.17, 18.5], [0.0, 0.0, 19.65], [1.88, 1.09, 22.92], [0.0, 0.0, 24.08], [0.0, 0.0, 26.51], [1.88, 1.09, 27.67], [0.0, 0.0, 30.94], [3.76, 2.17, 32.08], [3.76, 2.15, 34.51], [0.02, 19.53, 35.67], [3.76, 4.34, 6.88], [1.88, 3.26, 8.04], [1.88, 3.26, 10.48], [0.0, 4.34, 11.64], [1.88, 3.26, 14.91], [1.88, 5.43, 16.07], [1.88, 5.43, 18.5], [1.88, 3.26, 19.65], [0.0, 4.34, 22.92], [1.88, 3.26, 24.08], [1.88, 3.26, 26.51], [0.0, 4.34, 27.67], [1.88, 3.26, 30.94], [1.88, 5.43, 32.1], [1.89, 5.41, 34.54], [1.87, 3.23, 35.67], [1.88, 7.6, 6.88], [3.76, 6.51, 8.04], [0.0, 6.51, 10.48], [1.88, 7.6, 11.64], [0.0, 6.51, 14.91], [0.0, 8.68, 16.07], [0.0, 8.68, 18.5], [0.0, 6.51, 19.65], [1.88, 7.6, 22.92], [0.0, 6.51, 24.08], [0.0, 6.51, 26.51], [1.88, 7.6, 27.67], [0.0, 6.51, 30.94], [3.76, 8.68, 32.1], [3.76, 8.68, 34.55], [0.01, 6.49, 35.71], [3.76, 10.86, 6.88], [1.88, 9.77, 8.04], [1.88, 9.77, 10.48], [0.0, 10.85, 11.64], [1.88, 9.77, 14.91], [1.88, 11.94, 16.07], [1.88, 11.94, 18.5], [1.88, 9.77, 19.65], [0.0, 10.85, 22.92], [1.88, 9.77, 24.08], [1.88, 9.77, 26.51], [0.0, 10.85, 27.67], [1.88, 9.77, 30.94], [1.88, 11.94, 32.1], [1.89, 11.95, 34.54], [1.87, 9.78, 35.7], [1.88, 14.11, 6.88], [3.76, 13.03, 8.04], [0.0, 13.02, 10.48], [1.88, 14.11, 11.64], [0.0, 13.02, 14.91], [0.0, 15.2, 16.07], [0.0, 15.2, 18.5], [0.0, 13.02, 19.65], [1.88, 14.11, 22.92], [0.0, 13.02, 24.08], [0.0, 13.02, 26.51], [1.88, 14.11, 27.67], [0.0, 13.02, 30.94], [3.76, 15.2, 32.09], [3.75, 15.21, 34.52], [0.01, 13.05, 35.7], [3.76, 17.37, 6.88], [1.88, 16.28, 8.04], [1.88, 16.28, 10.48], [0.0, 17.37, 11.64], [1.88, 16.28, 14.91], [1.88, 18.45, 16.07], [1.88, 18.45, 18.5], [1.88, 16.28, 19.65], [0.0, 17.37, 22.92], [1.88, 16.28, 24.08], [1.88, 16.28, 26.51], [0.0, 17.37, 27.67], [1.88, 16.28, 30.94], [1.88, 18.45, 32.08], [1.89, 18.46, 34.51], [1.87, 16.3, 35.66], [0.54, 2.14, 64.82], [2.41, 4.09, 64.31], [2.41, 4.08, 61.81], [0.53, 2.13, 60.4], [0.53, 4.09, 59.13], [2.41, 2.13, 59.09], [2.41, 4.09, 57.82], [0.53, 2.13, 56.4], [0.53, 2.13, 53.88], [2.41, 4.08, 53.38], [0.54, 2.13, 50.5], [2.42, 4.09, 50.0], [2.41, 4.09, 47.49], [0.53, 2.13, 46.07], [0.53, 4.09, 44.8], [2.41, 2.13, 44.76], [2.41, 4.09, 43.48], [0.53, 2.13, 42.07], [0.53, 2.14, 39.58], [2.42, 4.11, 39.17], [0.54, 17.77, 64.82], [2.41, 0.19, 64.31], [2.41, 0.18, 61.81], [0.53, 17.76, 60.4], [0.53, 0.18, 59.13], [2.41, 17.76, 59.09], [2.41, 0.18, 57.82], [0.53, 17.76, 56.4], [0.53, 17.76, 53.88], [2.41, 0.17, 53.38], [0.54, 17.76, 50.5], [2.42, 0.18, 50.0], [2.41, 0.18, 47.49], [0.53, 17.76, 46.07], [0.53, 0.18, 44.8], [2.41, 17.76, 44.76], [2.41, 0.18, 43.48], [0.53, 17.77, 42.08], [0.53, 17.76, 39.59], [2.4, 0.18, 39.12], [0.54, 13.86, 64.82], [2.41, 15.82, 64.31], [2.41, 15.81, 61.81], [0.53, 13.86, 60.4], [0.53, 15.81, 59.13], [2.41, 13.86, 59.09], [2.41, 15.81, 57.82], [0.53, 13.85, 56.4], [0.53, 13.85, 53.88], [2.41, 15.8, 53.38], [0.54, 13.85, 50.5], [2.42, 15.81, 50.0], [2.41, 15.81, 47.49], [0.53, 13.86, 46.07], [0.53, 15.81, 44.8], [2.41, 13.86, 44.76], [2.41, 15.81, 43.48], [0.53, 13.84, 42.09], [0.53, 13.84, 39.59], [2.42, 15.8, 39.21], [0.54, 9.96, 64.82], [2.41, 11.91, 64.31], [2.41, 11.9, 61.81], [0.53, 9.95, 60.4], [0.53, 11.9, 59.13], [2.41, 9.95, 59.09], [2.41, 11.9, 57.82], [0.53, 9.95, 56.4], [0.53, 9.94, 53.88], [2.41, 11.9, 53.38], [0.54, 9.95, 50.5], [2.42, 11.9, 50.0], [2.41, 11.9, 47.49], [0.53, 9.95, 46.07], [0.53, 11.9, 44.8], [2.41, 9.95, 44.76], [2.41, 11.9, 43.48], [0.53, 9.95, 42.06], [0.53, 9.95, 39.56], [2.41, 11.9, 39.07], [0.54, 6.05, 64.82], [2.41, 8.0, 64.31], [2.41, 7.99, 61.81], [0.53, 6.04, 60.4], [0.53, 7.99, 59.13], [2.41, 6.04, 59.09], [2.41, 8.0, 57.82], [0.53, 6.04, 56.4], [0.53, 6.04, 53.88], [2.41, 7.99, 53.38], [0.54, 6.04, 50.5], [2.42, 7.99, 50.0], [2.41, 7.99, 47.49], [0.53, 6.04, 46.07], [0.53, 7.99, 44.8], [2.41, 6.04, 44.76], [2.41, 8.0, 43.48], [0.53, 6.05, 42.09], [0.53, 6.05, 39.59], [2.41, 7.99, 39.07]], "largest_force_eV_per_A": 0.016}, "notes_on_the_results": {"warnings": ["The comparison with measurements had no search of the whole zone, and took every spin–orbit shift from r²SCAN, so it doesn't test how the edges of Bi₂OS₂ are found here."]}, "run_times": ["structure search with the learned potential PET-MAD and D3 (196 atoms): 331 s on 16 vCPUs (AMD EPYC).", "r²SCAN+rVV10 potentials and edges of a bulk crystal in our DFT code, 2 runs (8 to 10 atoms): 5 s each on 16 vCPUs (AMD EPYC).", "HSE06 band edges of a bulk crystal in our DFT code, 2 runs (8 to 10 atoms): 9 s each on 16 vCPUs (AMD EPYC).", "r²SCAN+rVV10 relaxation of a slab in our DFT code, 5 runs (96 to 196 atoms): 68 to 714 s each on 16 vCPUs (AMD EPYC, Intel Xeon).", "r²SCAN+rVV10 single point of a slab in our DFT code, 2 runs (196 atoms): 305 to 444 s each on 60 vCPUs (Intel Xeon).", "r²SCAN+rVV10 single point of a slab in our DFT code, 3 runs (96 to 100 atoms): 53 to 163 s each on 16 vCPUs (AMD EPYC, Intel Xeon).", "HSE06 band edges of GaSe, at listed points and over the zone, in our DFT code (8 atoms): 20 s on 16 vCPUs (AMD EPYC).", "HSE06 band edges of Bi₂OS₂, at listed points and over the zone, in our DFT code (10 atoms): 23 s on 16 vCPUs (Intel Xeon).", "HSE06 band edges of Bi₂OS₂ over the zone, without and with spin–orbit coupling, each started from r²SCAN, in our DFT code (10 atoms): 63 s on 16 vCPUs (Intel Xeon)."]}